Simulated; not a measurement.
{"formula": "Ba9SrTi10O30", "space_group": "P4", "property": "formation and cohesive energy", "units": {"formation energy": "eV per atom", "cohesive energy": "eV per atom"}, "notes": ["These energies are for 0 K, without zero-point motion, and without spin–orbit coupling unless their method names it.", "The real crystal has Ba and Sr at random. This is an ordered model of it, in a supercell of ten formula units.", "A method without structure_from relaxed the crystal itself. Its time sums all of its runs on this crystal, with any search of magnetic orders. A method with structure_from starts from that ground state, whose runs its time leaves out, and so does one with relaxed_again_from, which then relaxes the crystal by its own method. Runs on elements and free atoms, which many crystals share, are mostly left out too. Machines differ, so like runs' times can differ severalfold. K-points are counted before symmetry."], "calculated": {"the local density approximation": [{"method": "LDA", "program": "dft", "notes": ["Its PAW files were made for PBE, and in tests two programs' LDA formation energies typically differed by 0.01 eV per atom, and by 0.02 in oxides."], "values": {"formation energy": -3.509}, "vCPU_hours": 1.8, "longest_run": "LDA relaxation (50 atoms, 3×3×3 k-mesh, 8 steps): 63 s on 16 vCPUs (AMD EPYC)"}], "GGAs": [{"method": "BLYP", "program": "dft", "caution": "Some of these results are doubtful; see the notes after them.", "values": {"formation energy": -3.216}, "vCPU_hours": 1.9, "longest_run": "BLYP relaxation (50 atoms, 3×3×3 k-mesh, 21 steps): 3.2 min on 16 vCPUs (AMD EPYC)", "notes_on_the_results": {"notes": ["Its relaxation moved far from the starting structure, so its bonding may differ from the real crystal's."]}}, {"method": "PBE", "program": "dft", "values": {"formation energy": -3.103}, "vCPU_hours": 1.6, "longest_run": "PBE relaxation (50 atoms, 3×3×3 k-mesh, 9 steps): 90 s on 16 vCPUs (AMD EPYC)"}, {"method": "PBEsol", "program": "dft", "values": {"formation energy": -3.223}, "vCPU_hours": 1.6, "longest_run": "PBEsol relaxation (50 atoms, 3×3×3 k-mesh, 8 steps): 91 s on 16 vCPUs (AMD EPYC)"}, {"method": "revPBE", "program": "dft", "values": {"formation energy": -2.931}, "vCPU_hours": 1.8, "longest_run": "revPBE relaxation (50 atoms, 3×3×3 k-mesh, 13 steps): 3.0 min on 16 vCPUs (Intel Xeon)", "notes_on_the_results": {"notes": ["Its formation energy is from bcc Ba (space group Im-3m), fcc Sr (space group Fm-3m, ferromagnetic in revPBE, unlike the real metal), hcp Ti (space group P6_3/mmc) and O₂ molecules."]}}, {"method": "RPBE", "program": "dft", "values": {"formation energy": -2.912}, "vCPU_hours": 1.7, "longest_run": "RPBE relaxation (50 atoms, 3×3×3 k-mesh, 16 steps): 2.4 min on 16 vCPUs (AMD EPYC)", "notes_on_the_results": {"notes": ["Its formation energy is from bcc Ba (space group Im-3m), fcc Sr (space group Fm-3m, ferromagnetic in RPBE, unlike the real metal), hcp Ti (space group P6_3/mmc) and O₂ molecules."]}}], "GGAs with dispersion forces": [{"method": "PBE+D3", "program": "dft", "values": {"formation energy": -3.192}, "vCPU_hours": 1.5, "longest_run": "PBE+D3 relaxation (50 atoms, 3×3×3 k-mesh, 6 steps): 85 s on 16 vCPUs (AMD EPYC)"}, {"method": "revPBE+D3", "program": "dft", "values": {"formation energy": -3.095}, "vCPU_hours": 1.3, "longest_run": "revPBE+D3 relaxation (50 atoms, 3×3×3 k-mesh, 7 steps): 59 s on 16 vCPUs (AMD EPYC)"}], "meta-GGAs": [{"method": "r²SCAN", "program": "dft", "values": {"formation energy": -3.409, "cohesive energy": 6.45}, "vCPU_hours": 1.5, "longest_run": "r²SCAN relaxation (50 atoms, 3×3×3 k-mesh, 7 steps): 86 s on 16 vCPUs (AMD EPYC)", "notes_on_the_results": {"notes": ["Its formation energy is from bcc Ba (space group Im-3m), fcc Sr (space group Fm-3m, ferromagnetic in r²SCAN, unlike the real metal; the moments lower it by about 8 meV per atom), ω-Ti (space group P6/mmm, lower in r²SCAN than its usual form) and O₂ molecules."]}}, {"method": "r²SCAN+D3", "program": "dft", "values": {"formation energy": -3.458}, "vCPU_hours": 1.8, "longest_run": "r²SCAN+D3 relaxation (50 atoms, 3×3×3 k-mesh, 8 steps): 94 s on 16 vCPUs (AMD EPYC)", "notes_on_the_results": {"notes": ["Its formation energy is from bcc Ba (space group Im-3m), fcc Sr (space group Fm-3m, ferromagnetic in r²SCAN+D3, unlike the real metal; the moments lower it by about 8 meV per atom), ω-Ti (space group P6/mmm; r²SCAN+D3 puts this form 22 meV per atom lower than hcp Ti) and O₂ molecules."]}}, {"method": "r²SCAN+D4", "program": "dft", "values": {"formation energy": -3.465}, "vCPU_hours": 1.6, "longest_run": "r²SCAN+D4 relaxation (50 atoms, 3×3×3 k-mesh, 7 steps): 93 s on 16 vCPUs (AMD EPYC)", "notes_on_the_results": {"notes": ["Its formation energy is from bcc Ba (space group Im-3m), fcc Sr (space group Fm-3m, ferromagnetic in r²SCAN+D4, unlike the real metal; the moments lower it by about 8 meV per atom), ω-Ti (space group P6/mmm; r²SCAN+D4 puts this form 18 meV per atom lower than hcp Ti) and O₂ molecules."]}}, {"method": "r²SCAN+rVV10", "program": "dft", "values": {"formation energy": -3.49, "cohesive energy": 6.62}, "vCPU_hours": 2.2, "longest_run": "r²SCAN+rVV10 relaxation (50 atoms, 3×3×3 k-mesh, 10 steps): 2.5 min on 16 vCPUs (AMD EPYC)", "notes_on_the_results": {"notes": ["Its formation energy is from bcc Ba (space group Im-3m), fcc Sr (space group Fm-3m, ferromagnetic in r²SCAN+rVV10, unlike the real metal; the moments lower it by about 8 meV per atom), ω-Ti (space group P6/mmm, lower in r²SCAN+rVV10 than its usual form) and O₂ molecules."]}}], "hybrid functionals": [{"method": "B3LYP", "program": "dft", "values": {}, "vCPU_hours": 28, "longest_run": "B3LYP relaxation (50 atoms, 3×3×3 k-mesh, 11 steps): 46 min on 32 vCPUs (Intel Xeon)"}, {"method": "HSE06", "program": "dft", "values": {"formation energy": -3.229}, "vCPU_hours": 16, "longest_run": "HSE06 relaxation (50 atoms, 3×3×3 k-mesh, 7 steps): 14 min on 32 vCPUs (AMD EPYC)", "notes_on_the_results": {"notes": ["Its formation energy is from bcc Ba (space group Im-3m), fcc Sr (space group Fm-3m, ferromagnetic in the lowest state that our search found in HSE06, unlike the real metal; the moments lower it by about 5 meV per atom), ω-Ti (space group P6/mmm, ferrimagnetic in the lowest state that our search found in HSE06, unlike the real metal; HSE06 puts this form 38 meV per atom lower than hcp Ti) and O₂ molecules."]}}, {"method": "HSE06+D3", "program": "dft", "values": {"formation energy": -3.352}, "vCPU_hours": 15, "longest_run": "HSE06+D3 relaxation (50 atoms, 3×3×3 k-mesh, 8 steps): 16 min on 32 vCPUs (AMD EPYC)", "notes_on_the_results": {"notes": ["Its formation energy is from bcc Ba (space group Im-3m), fcc Sr (space group Fm-3m, ferromagnetic in the lowest state that our search found in HSE06+D3, unlike the real metal; the moments lower it by about 5 meV per atom), ω-Ti (space group P6/mmm, ferrimagnetic in the lowest state that our search found in HSE06+D3, unlike the real metal; HSE06+D3 puts this form 37 meV per atom lower than hcp Ti) and O₂ molecules."]}}, {"method": "HSEsol", "program": "dft", "values": {"formation energy": -3.349}, "vCPU_hours": 14, "longest_run": "HSEsol relaxation (50 atoms, 3×3×3 k-mesh, 8 steps): 19 min on 32 vCPUs (AMD EPYC)", "notes_on_the_results": {"notes": ["Its formation energy is from bcc Ba (space group Im-3m), fcc Sr (space group Fm-3m, ferromagnetic in the lowest state that our search found in HSEsol, unlike the real metal), ω-Ti (space group P6/mmm, ferrimagnetic in the lowest state that our search found in HSEsol, unlike the real metal; HSEsol puts this form 27 meV per atom lower than hcp Ti) and O₂ molecules."]}}, {"method": "PBE0", "program": "dft", "values": {}, "vCPU_hours": 19, "longest_run": "PBE0 relaxation (50 atoms, 3×3×3 k-mesh, 8 steps): 17 min on 32 vCPUs (AMD EPYC)"}, {"method": "r²SCAN0", "program": "dft", "values": {}, "vCPU_hours": 17, "longest_run": "r²SCAN0 relaxation (50 atoms, 3×3×3 k-mesh, 7 steps): 23 min on 32 vCPUs (AMD EPYC)", "notes_on_the_results": {"notes": ["Its formation energy is from bcc Ba (space group Im-3m), fcc Sr (space group Fm-3m, ferromagnetic in the lowest state that our search found in r²SCAN0, unlike the real metal), ω-Ti (space group P6/mmm; r²SCAN0 puts this form 25 meV per atom lower than hcp Ti) and O₂ molecules."]}}, {"method": "r²SCANh", "program": "dft", "values": {}, "vCPU_hours": 14, "longest_run": "r²SCANh relaxation (50 atoms, 3×3×3 k-mesh, 6 steps): 19 min on 32 vCPUs (Intel Xeon)", "notes_on_the_results": {"notes": ["Its formation energy is from bcc Ba (space group Im-3m), fcc Sr (space group Fm-3m, ferromagnetic in the lowest state that our search found in r²SCANh, unlike the real metal; the moments lower it by about 15 meV per atom), hcp Ti (space group P6_3/mmc) and O₂ molecules."]}}]}, "notes_on_the_results": {"notes": ["The starting structure is a guess, made by putting Sr on some of the Ba sites of a supercell of BaTiO3, with 50 atoms in the primitive cell."]}}